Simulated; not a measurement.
{"property": "energy of slip along a plane", "host": "SnO2", "host_structure": "rutile-type", "slip": "slip by [1 1 0] on (0 0 1)", "series": ["The slip by [1 1 0] on (0 0 1) in rutile-type crystals", "Slip in rutile-type SnO2"], "definition": "It's the generalised stacking-fault energy: the excess over the perfect crystal, for each unit of area, as the crystal above a plane slips on that below. Its highest value is the unstable fault energy, and isn't a dislocation's Peierls barrier. On the straight path the atoms and the cell relax only along the normal. Its second half mirrors its first. On the free path they also relax sideways, at right angles to the vector. No atom relaxes along the vector, and the plane keeps its smallest cell, so a lower route may exist. This slip was chosen for its wide gap and short vector, and needn't be one that the crystal uses. Where the plane has unlike gaps between its layers of atoms, the curve is for one of them, which the structure shows.", "method": "r²SCAN, with plane waves and PAW, in a leaning periodic cell of 42 atoms with no vacuum, and one slip plane in its 22 Å. The learned potential PET-MAD mapped 187 shifts, up to 2.4 Å to either side of the straight path. Its lowest route gave the free path's starts. The plane waves faded out smoothly about a cutoff of 540 eV, with Gaussian smearing of 0.05 eV, and energies are taken to zero width. It was relaxed on 6×6×1 k-points, and its energy is on 10×10×1. The DFT code's search for lower electronic states ran on each final structure, and included magnetic ones. HSE06, PBEsol and LDA repeated the highest points as single points on r²SCAN's structures, at 510, 510 and 510 eV. The structures were scaled by 1.002 for PBEsol and 0.994 for LDA, which brings the pure host to that functional's own volume. HSE06 took the coarser mesh, and its energies add r²SCAN's change from that to the finer one. There is no spin–orbit coupling, and no vibration or temperature. Neighbours are listed out to 2.51 Å, or to 1.22 times the nearest one's distance if that is more.", "known_errors": "The energy of slip hasn't been checked against measurements. Cells half as long again moved six curves' tops by 0.3% on average. A search on a wider grid, with about four times the points, found no lower unbroken path for any of 20 curves drawn at random.", "doubts": ["Some of these results are doubtful; see the notes after them."], "geometry_r2SCAN": {"vector_in_the_printed_cells_ang": [-4.759, -4.759, 0.0], "its_length_ang": 6.731, "gap_between_the_atomic_planes_ang": 1.6}, "straight_path": {"highest_energy_mJ_per_m2": {"r2SCAN": 4772, "HSE06": 4744, "PBEsol": 4406, "LDA": 4815}, "agreement": "The methods agree on the sign. They span 409, or 9% of their mean size.", "its_share_of_the_vector": 0.4, "steepest_slope_r2SCAN_GPa": 34.13, "curve_r2SCAN": {"share_of_the_vector": [0.062, 0.125, 0.188, 0.25, 0.312, 0.375, 0.4, 0.438, 0.5], "energy_mJ_per_m2": [722, 2112, 3290, 4026, 4484, 4728, 4772, 4750, 4748], "restoring_stress_GPa": [29.82, 32.95, 22.21, 13.59, 8.5, 3.52, 1.52, 0.1, 0.0], "expansion_along_the_normal_ang": [0.06, 0.24, 0.53, 0.77, 0.94, 1.27, 1.76, 3.46, 3.6], "gap_on_the_mesh_eV": [1.68, 0.81, 0.4, 0.0, 0.0, 0.0, 0.24, 0.83, 0.82], "shortest_distance_across_the_plane_ang": ["O–Sn 1.95", "O–Sn 1.96", "O–Sn 2.06", "O–Sn 2.22", "O–Sn 2.49", "O–O 3.03", "O–O 3.44", "O–O 5.04", "O–O 5.28"]}, "at_the_highest_point_r2SCAN": {"on_the_coarser_mesh_mJ_per_m2": 4772, "nearest_inequivalent_atoms": [{"element": "Sn", "height_ang": -1.98, "neighbours_ang": "2 O at 1.991, 1 O at 2.075, 1 O at 2.082", "bader_charge_e": 2.25}, {"element": "O", "height_ang": -1.72, "neighbours_ang": "1 Sn at 2.060, 1 Sn at 2.075", "bader_charge_e": -1.11}, {"element": "O", "height_ang": -1.67, "neighbours_ang": "1 Sn at 2.082, 1 Sn at 2.099", "bader_charge_e": -1.12}, {"element": "O", "height_ang": 1.4, "neighbours_ang": "2 Sn at 2.077", "bader_charge_e": -1.12}, {"element": "Sn", "height_ang": 1.67, "neighbours_ang": "2 O at 1.993, 2 O at 2.077", "bader_charge_e": 2.25}, {"element": "Sn", "height_ang": 3.01, "neighbours_ang": "2 O at 2.066, 2 O at 2.076, 2 O at 2.127", "bader_charge_e": 2.59}], "cell_ang": [[4.759, 0.0, 0.0], [0.0, 4.759, 0.0], [-1.904, -1.904, 24.161]], "atoms_ang": ["Sn 2.380 2.380 0.306", "O 3.836 0.924 0.284", "O 0.924 3.836 0.284", "Sn 0.000 0.000 1.871", "O 3.303 3.303 1.906", "O 1.456 1.456 1.908", "Sn 2.380 2.380 3.528", "O 3.836 0.924 3.472", "O 0.924 3.836 3.472", "Sn 0.000 0.000 5.036", "O 3.303 3.303 5.127", "O 1.456 1.456 5.135", "Sn 2.380 2.380 6.808", "O 3.836 0.924 6.642", "O 0.924 3.836 6.642", "Sn 0.000 0.000 8.145", "O 3.303 3.303 8.401", "O 1.456 1.456 8.451", "Sn 0.476 0.476 11.797", "O 1.932 3.779 11.524", "O 3.779 1.932 11.524", "Sn 2.856 2.856 13.137", "O 1.400 1.400 13.301", "O -0.448 -0.448 13.302", "Sn 0.476 0.476 14.907", "O 1.932 -0.980 14.815", "O -0.980 1.932 14.815", "Sn 2.856 2.856 16.416", "O 1.400 1.400 16.474", "O -0.448 -0.448 16.474", "Sn 0.476 0.476 18.072", "O 1.932 -0.980 18.039", "O -0.980 1.932 18.039", "Sn 2.856 2.856 19.638", "O 1.400 1.400 19.662", "O -0.448 -0.448 19.662", "Sn 0.476 0.476 21.263", "O 1.932 -0.980 21.246", "O -0.980 1.932 21.246", "Sn 2.856 2.856 22.842", "O 1.400 1.400 22.861", "O -0.448 -0.448 22.861"]}}, "free_path": "It leapt 3.4 Å sideways between two points, past a ridge that wasn't calculated, so it gives no barrier.", "perfect_crystal_r2SCAN": {"space_group": "P4_2/mnm (136)", "unstrained_cell_to_which_the_indices_refer": {"a_ang": 4.759, "b_ang": 4.759, "c_ang": 3.201, "alpha": 90.0, "beta": 90.0, "gamma": 90.0}, "bulk_modulus_at_fixed_shape_and_sites_GPa": 216, "unstrained_gap_eV": 1.78, "atoms": [{"element": "Sn", "neighbours_ang": "2 O at 2.059, 4 O at 2.066", "bader_charge_e": 2.63}, {"element": "O", "neighbours_ang": "1 Sn at 2.059, 2 Sn at 2.066", "bader_charge_e": -1.31}]}, "notes_on_the_results": {"doubts": ["A relaxation ended before it had converged.", "On the straight path the crystal came apart at 0.40, 0.44 and 0.50 of the vector, so the energy there is that of two constrained faces, and no barrier to slip."]}, "run_times": ["r²SCAN relaxation of the perfect crystal, in the DFT code (6 atoms): 17 s on 8 vCPUs (AMD EPYC).", "a search of paths of slip on the learned potential PET-MAD (24 atoms): 67 s on 16 vCPUs (Intel Xeon).", "r²SCAN single points of the perfect crystal, in the DFT code (42 atoms): 161 s on 8 vCPUs (Intel Xeon).", "r²SCAN relaxations and single points along a slip, in the DFT code, 25 runs (42 atoms): 106 to 1,922 s each on 16 vCPUs (AMD EPYC, Intel Xeon).", "HSE06 single points on r²SCAN's structures, in the DFT code (42 atoms): 1,392 s on 16 vCPUs (Intel Xeon).", "PBEsol search for the perfect crystal's volume, in the DFT code (6 atoms): 7 s on 8 vCPUs (AMD EPYC).", "PBEsol single points on r²SCAN's structures, in the DFT code (42 atoms): 170 s on 16 vCPUs (AMD EPYC).", "LDA search for the perfect crystal's volume, in the DFT code (6 atoms): 7 s on 8 vCPUs (AMD EPYC).", "LDA single points on r²SCAN's structures, in the DFT code (42 atoms): 162 s on 16 vCPUs (AMD EPYC)."]}